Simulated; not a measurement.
{"formula": "YRh2GaGe", "space_group": "I4mm", "property": "plasma frequency and Fermi velocity", "method": {"name": "r²SCAN", "program": "The DFT code and BoltzTraP2 26.3.1", "known_error": "In our tests on 28 metals, its plasma frequencies missed the measured ones by 13% in the median and were mostly too high, most of all in the magnets Fe and FeSn, at 1.7 and 2.6 times the measured."}, "notes": ["BoltzTraP2 interpolated the bands from 210 irreducible k-points. The sums over the Fermi surface are at 300 K, without spin–orbit coupling. The plasma frequency is Drude's, unscreened. All electrons are taken to have one mean free path λ, which isn't calculated. Correlations that make electrons heavier are left out."], "values": {"plasma_frequency_eV": 4.89, "rms_fermi_velocity_1e5_m_per_s": 6.74, "resistivity_times_mean_free_path_1e-16_ohm_m2": 14.5, "lowest_plasma_frequency_eV": 4.09, "highest_plasma_frequency_eV": 6.19, "resistivity_times_mean_free_path_along_best_axis_1e-16_ohm_m2": 9.33, "resistivity_times_mean_free_path_along_worst_axis_1e-16_ohm_m2": 20.1}, "structure": {"cell": {"a": 4.156, "c": 10.14}, "sites": [["Y", "2a", 0, 0, 0], ["Rh", "4b", 0, 0.5, 0.2472], ["Ga", "2a", 0, 0, 0.3757], ["Ge", "2a", 0, 0, 0.6246]], "relaxed_in": "r²SCAN", "starting_structure": "a guess, made by putting other elements into another crystal's structure, and relaxing or resizing it with learned potentials"}, "ground_state": {"method": "r²SCAN", "program": "dft", "energy_above_hull_meV_per_atom": 0, "magnetic_order": "none"}, "notes_on_the_results": {"notes": ["The plasma frequency is 4.09 eV in the ab plane and 6.19 along c, with a root mean square of 4.89. On their own k-mesh, these sums have 0.35 states per eV and atom at the Fermi level.", "The resistivity times λ is 20.1 × 10⁻¹⁶ Ω m² in the ab plane and 9.33 along c, with a harmonic mean of 14.5."]}, "run_times": {"this_property": ["r²SCAN single point with band energies, 3 runs (5 atoms, 512 k-points): from 12 s (bands at 89 k-points) to 30 s (bands at 320 k-points) on 4 vCPUs (AMD EPYC), summing to 60 s.", "BoltzTraP2, band interpolation and Boltzmann transport, 2 runs (5 atoms, 5 bands): 7 s (210 irreducible k-points) and 9 s (89 irreducible k-points) on 4 vCPUs (AMD EPYC).", "Together these used 5.1 vCPU-minutes."]}}